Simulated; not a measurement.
{"material": "F-43m BN(110) on P4₂/mnm MgF₂(100)", "family": "junctions of semiconductors and insulators", "design": {"substrate": "MgF2", "film": "BN F-43m", "fit": 1}, "method": "One abrupt interface between two stoichiometric slabs in vacuum, at 0 K, with the film strained to the substrate. Indices are on the axes of each space group's standard setting. Each crystal was relaxed beforehand in r²SCAN+rVV10 in VASP. The learned potential PET-MAD ranked its faces and endings, and with D3 chose the arrangement, and but for magnetic metals and some other magnets set the film's thinning and inner displacements and each slab's far face, which DFT holds as they are. r²SCAN+rVV10 in our DFT code (PAW, 480 eV, dipole correction) relaxed up to 6 Å on each side of the interface, and the same atoms of each slab alone, for up to three pairs of endings. The values are those of the pair with the highest work of separation less the cost of its two cuts, which is the potential's less what the bare slabs gain in DFT. Band edges are those of the unstrained bulk crystals in HSE06, plus any spin–orbit shift from r²SCAN in VASP, lined up by the atoms' potentials in each slab's middle, and followed to the interface along any field there.", "check_against_measurements": {"summary": "The valence offsets were compared with published measurements on 103 pairs, whatever face was measured, and the conduction offsets on 40, many of them derived from measured gaps. They were 0.91 and 0.93 eV off (root mean square). Half of the valence offsets were within 0.38 eV, but 19 missed by over 1 eV, and the worst by 3.9 eV. Sorted afterwards, those with a face that is said to be made neutral by a partly filled plane, or with a warning of a field, did no better than predicting no change, and those with a gap of over 6 eV were about 1.2 eV off. The work and the dipole are unchecked. About a fifth of the library was added after this comparison: most of its magnets, ordered alloys and semimetals, every crystal of over 24 atoms, and those with Pr, Nd or a noble gas.", "properties": {"valence offset": {"bar": "missed, with a mean error in a change of 0.92 eV, against a bar of 0.35 and 1.76 for predicting no change", "least_change_taken_as_resolved": "0.95 eV"}, "conduction offset": {"bar": "missed, with a mean error in a change of 0.70 eV, against a bar of 0.35 and 1.42 for predicting no change", "least_change_taken_as_resolved": "0.95 eV"}}}, "known_limit": "Our DFT code often warns that a k-mesh, which is shifted off Γ, lacks the crystal's symmetry. For 107 bulk crystals with that warning, the HSE06 gaps were within 0.1 eV of VASP's. Its effect on the slabs is untested.", "warnings": ["Nothing tests how far the two crystals would react in time, or whether this interface could be grown. Other faces, endings or oxygen contents can give very different values."], "caution": "Some of these results are doubtful; see the notes after them.", "substrate": {"formula": "MgF2", "space_group": "P4_2/mnm", "lattice_lengths_A": [4.586, 4.586, 3.027], "face": "(100)", "cells_in_the_ending": 1, "outer_planes_before_relaxing": "F, Mg at 0.9 Å, F at 1.8 Å, F at 2.3 Å", "on_the_relaxed_bare_face": "each element's outermost atom lies at a depth of 0.0 Å for F and 1.0 Å for Mg", "hse06_gap_eV": 9.63, "r2scan_rvv10_gap_without_spin_orbit_coupling_eV": 8.14, "spin_orbit_coupling_included": false, "bare_ionisation_energy_eV": 11.62, "bare_electron_affinity_eV": 1.98}, "film": {"formula": "BN", "space_group": "F-43m", "lattice_lengths_A": [3.611, 3.611, 3.611], "face": "(110)", "cells_in_the_ending": 1, "outer_planes_before_relaxing": "BN, BN at 1.3 Å, BN at 2.6 Å", "on_the_relaxed_bare_face": "each element's outermost atom lies at a depth of 0.0 Å for N and 0.2 Å for B", "note": "The lattice lengths are the unstrained crystal's, and the bare levels the strained film's.", "hse06_gap_eV": 5.79, "r2scan_rvv10_gap_without_spin_orbit_coupling_eV": 4.96, "spin_orbit_coupling_included": false, "bare_ionisation_energy_eV": 7.98, "bare_electron_affinity_eV": 2.19}, "fit": "3 cells of BN(110) on 2 of MgF₂(100), with [1-1-2] along [010], in 27.8 Å² and 114 atoms; the film is strained by +3.7% and −3.2% in the plane and −0.1% along its normal", "values": {"valence_offset_eV": 5.34, "conduction_offset_eV": 1.5, "work_of_separation_J_per_m2": 0.62, "shortest_distance_across_A": 1.51, "interface_dipole_eV": 1.71, "alignment": "staggered (type II), with the lower conduction edge in MgF₂ and the higher valence edge in BN"}, "standard_errors": {}, "definitions": {"valence_offset_eV": "The film's valence edge less the substrate's.", "conduction_offset_eV": "The film's conduction edge less the substrate's.", "work_of_separation_J_per_m2": "The energy to part the interface into two relaxed slabs, with the film still strained.", "shortest_distance_across_A": "The shortest distance between an atom of the substrate and one of the film.", "interface_dipole_eV": "How far joining raises the film's levels against the substrate's, from where a common vacuum level puts them."}, "search": ["the learned potential PET-MAD, with D3's dispersion, relaxed 32 placings, and has a work of separation of 0.74 J/m² for this one", "MgF₂ ends, before relaxing and in one cell of its face, in F, Mg at 0.9 Å, F at 1.8 Å, F at 2.3 Å", "BN ends, before relaxing and in one cell of its face, in BN, BN at 1.3 Å, BN at 2.6 Å"], "other_endings": [], "bonding": "shortest distance across 1.51 Å (B–F, the film's atom first); contacts within 1.17 times their covalent radii and 0.7 Å of both atoms' shortest: B–F 7.2 per nm² at 1.51–1.60 Å, N–Mg 3.6 per nm² at 2.14 Å", "structure": {"cell_A": [[0.0, 4.586, 0.0], [-6.053, 0.0, 0.0], [0.0, 0.0, 46.08]], "symbols": "F Mg F F Mg F F Mg F F Mg F F Mg F F Mg F F Mg F F Mg F F Mg F F Mg F F Mg F F Mg F F Mg F F Mg F F Mg F F Mg F B N B N B N B N B N B N B N B N B N B N B N B N B N B N B N B N B N B N B N B N B N B N B N B N B N B N B N B N B N B N B N B N B N", "substrate_atoms": 48, "positions_from_the_learned_potential_A": [[-3.03, 1.64, 7.01], [-1.51, 2.24, 7.99], [-3.03, 3.31, 8.84], [-1.51, 0.95, 9.45], [-3.03, 0.0, 10.33], [-1.51, 3.66, 11.22], [-3.03, 1.37, 11.74], [-1.51, 2.29, 12.64], [-3.03, 3.2, 13.54], [-1.51, 0.9, 14.03], [-3.03, 0.0, 14.93], [-1.51, 3.68, 15.84], [-3.03, 1.39, 16.32], [-1.51, 2.29, 17.22], [-3.03, 3.2, 18.13], [-1.51, 0.9, 18.61], [-3.03, 0.0, 19.52], [-1.52, 3.71, 20.49], [-3.03, 1.44, 20.87], [-1.54, 2.26, 21.81], [-3.0, 3.1, 22.94], [-1.6, 0.69, 23.06], [-3.02, 0.12, 24.29], [-0.6, 1.13, 25.21], [-0.0, 1.64, 7.01], [-4.54, 2.24, 7.99], [-0.0, 3.31, 8.84], [-4.54, 0.95, 9.45], [-0.0, 0.0, 10.33], [-4.54, 3.66, 11.22], [-6.05, 1.37, 11.74], [-4.54, 2.29, 12.64], [0.0, 3.2, 13.54], [-4.54, 0.9, 14.03], [0.0, 0.0, 14.93], [-4.54, 3.68, 15.84], [0.0, 1.39, 16.32], [-4.54, 2.29, 17.22], [0.0, 3.2, 18.13], [-4.54, 0.9, 18.61], [0.0, 0.0, 19.52], [-4.54, 3.73, 20.51], [-6.05, 1.39, 20.92], [-4.51, 2.3, 21.81], [-0.02, 3.04, 22.8], [-4.46, 0.87, 23.14], [-6.01, 4.59, 23.88], [-4.61, 3.93, 25.04], [-3.16, 1.84, 38.85], [-4.55, 2.06, 39.07], [-5.07, 1.23, 37.86], [-4.56, 4.31, 37.84], [-5.06, 3.52, 36.52], [-4.57, 2.0, 36.53], [-5.06, 1.23, 35.27], [-4.57, 4.29, 35.27], [-3.04, 2.0, 33.99], [-4.57, 2.0, 33.99], [-5.06, 1.23, 32.72], [-4.57, 4.29, 32.72], [-5.06, 3.53, 31.44], [-4.57, 2.0, 31.44], [-5.06, 1.23, 30.17], [-4.57, 4.29, 30.17], [-5.07, 3.52, 28.9], [-4.57, 1.99, 28.91], [-5.07, 1.21, 27.61], [-4.57, 4.28, 27.61], [-5.13, 3.39, 26.44], [-4.54, 2.01, 26.41], [-5.17, 3.37, 38.85], [-0.52, 3.59, 39.07], [-1.03, 2.76, 37.86], [-0.52, 1.25, 37.84], [-1.03, 0.47, 36.52], [-0.53, 3.52, 36.53], [-1.03, 2.76, 35.27], [-0.53, 1.23, 35.27], [-5.06, 3.53, 33.99], [-0.53, 3.52, 33.99], [-1.03, 2.76, 32.72], [-0.53, 1.23, 32.72], [-1.03, 0.47, 31.44], [-0.53, 3.52, 31.44], [-1.03, 2.76, 30.17], [-0.53, 1.23, 30.17], [-1.02, 0.47, 28.9], [-0.53, 3.53, 28.9], [-1.02, 2.78, 27.57], [-0.53, 1.25, 27.63], [-1.04, 0.42, 26.44], [-0.54, 3.58, 26.37], [-1.14, 0.31, 38.85], [-2.54, 0.53, 39.07], [-3.05, 4.29, 37.86], [-2.54, 2.78, 37.84], [-3.05, 1.99, 36.52], [-2.55, 0.47, 36.53], [-3.04, 4.29, 35.27], [-2.55, 2.76, 35.27], [-1.03, 0.47, 33.99], [-2.55, 0.47, 33.99], [-3.04, 4.29, 32.72], [-2.55, 2.76, 32.72], [-3.04, 2.0, 31.44], [-2.55, 0.47, 31.44], [-3.04, 4.29, 30.17], [-2.55, 2.76, 30.17], [-3.05, 1.99, 28.92], [-2.55, 0.46, 28.89], [-3.06, 4.28, 27.59], [-2.54, 2.77, 27.61], [-3.16, 1.83, 26.63], [-2.55, 0.51, 26.35]], "relaxed_positions_A": [[-3.03, 1.64, 7.01], [-1.51, 2.24, 7.99], [-3.03, 3.31, 8.84], [-1.51, 0.95, 9.45], [-3.03, 0.0, 10.33], [-1.51, 3.66, 11.22], [-3.03, 1.37, 11.74], [-1.51, 2.29, 12.64], [-3.03, 3.2, 13.54], [-1.51, 0.9, 14.03], [-3.03, 0.0, 14.93], [-1.51, 3.68, 15.84], [-3.03, 1.39, 16.32], [-1.51, 2.29, 17.22], [-3.03, 3.2, 18.13], [-1.51, 0.9, 18.61], [-3.03, 0.0, 19.52], [-1.52, 3.7, 20.46], [-3.04, 1.45, 20.85], [-1.54, 2.25, 21.83], [-3.0, 3.08, 22.94], [-1.59, 0.66, 23.03], [-3.03, 0.23, 24.29], [-0.59, 1.23, 25.17], [-0.0, 1.64, 7.01], [-4.54, 2.24, 7.99], [-0.0, 3.31, 8.84], [-4.54, 0.95, 9.45], [-0.0, 0.0, 10.33], [-4.54, 3.66, 11.22], [-6.05, 1.37, 11.74], [-4.54, 2.29, 12.64], [0.0, 3.2, 13.54], [-4.54, 0.9, 14.03], [0.0, 0.0, 14.93], [-4.54, 3.68, 15.84], [0.0, 1.39, 16.32], [-4.54, 2.29, 17.22], [0.0, 3.2, 18.13], [-4.54, 0.9, 18.61], [0.0, 0.0, 19.52], [-4.53, 3.71, 20.47], [-6.05, 1.41, 20.88], [-4.52, 2.29, 21.83], [-0.02, 3.05, 22.78], [-4.52, 0.83, 23.11], [-6.05, 4.51, 23.98], [-4.54, 3.97, 25.03], [-3.14, 1.91, 38.85], [-4.54, 2.14, 39.07], [-5.05, 1.3, 37.86], [-4.54, 4.38, 37.84], [-5.04, 3.6, 36.51], [-4.55, 2.07, 36.53], [-5.04, 1.31, 35.27], [-4.55, 4.36, 35.27], [-3.02, 2.07, 33.99], [-4.55, 2.07, 33.99], [-5.04, 1.31, 32.71], [-4.55, 4.36, 32.71], [-5.04, 3.6, 31.44], [-4.55, 2.07, 31.44], [-5.04, 1.31, 30.16], [-4.55, 4.36, 30.16], [-5.05, 3.59, 28.89], [-4.55, 2.06, 28.9], [-5.06, 1.28, 27.6], [-4.55, 4.35, 27.6], [-5.1, 3.46, 26.44], [-4.53, 2.08, 26.4], [-5.15, 3.44, 38.85], [-0.5, 3.67, 39.07], [-1.01, 2.83, 37.86], [-0.5, 1.33, 37.84], [-1.01, 0.54, 36.51], [-0.51, 3.6, 36.53], [-1.01, 2.84, 35.27], [-0.51, 1.31, 35.27], [-5.04, 3.6, 33.99], [-0.51, 3.6, 33.99], [-1.01, 2.84, 32.71], [-0.51, 1.31, 32.71], [-1.01, 0.54, 31.44], [-0.51, 3.6, 31.44], [-1.01, 2.84, 30.16], [-0.51, 1.31, 30.16], [-1.0, 0.55, 28.89], [-0.51, 3.6, 28.88], [-1.0, 2.86, 27.56], [-0.51, 1.33, 27.61], [-1.03, 0.51, 26.42], [-0.52, 3.66, 26.32], [-1.12, 0.38, 38.85], [-2.52, 0.61, 39.07], [-3.03, 4.36, 37.86], [-2.52, 2.86, 37.84], [-3.03, 2.07, 36.51], [-2.53, 0.54, 36.53], [-3.02, 4.36, 35.27], [-2.53, 2.83, 35.27], [-1.01, 0.54, 33.99], [-2.53, 0.54, 33.99], [-3.02, 4.36, 32.71], [-2.53, 2.83, 32.71], [-3.02, 2.07, 31.44], [-2.53, 0.54, 31.44], [-3.02, 4.36, 30.16], [-2.53, 2.83, 30.16], [-3.04, 2.06, 28.92], [-2.53, 0.54, 28.88], [-3.04, 4.35, 27.58], [-2.52, 2.85, 27.59], [-3.15, 1.91, 26.62], [-2.53, 0.6, 26.34]], "largest_force_eV_per_A": 0.147}, "notes_on_the_results": {"warnings": ["The joined cell has rearranged, moving an atom of F in MgF₂ by 2.3 Å, and another search could end elsewhere.", "The crystals have begun to react or mix, and the values include that. These atoms have lost at least half of their shortest bonds to their own crystal, and are bonded to the other: 1 F of MgF₂ (from Mg to B)."]}, "run_times": ["structure search with the learned potential PET-MAD and D3 (114 atoms): 338 s on 16 vCPUs (AMD EPYC).", "r²SCAN+rVV10 potentials and edges of a bulk crystal in our DFT code, 2 runs (2 to 6 atoms): 3 to 5 s each on 16 vCPUs (AMD EPYC).", "HSE06 band edges of a bulk crystal in our DFT code, 2 runs (2 to 6 atoms): 5 to 6 s each on 16 vCPUs (AMD EPYC, Intel Xeon).", "r²SCAN+rVV10 relaxation of a slab in our DFT code, 3 runs (48 to 114 atoms): 44 to 288 s each on 16 vCPUs (AMD EPYC, Intel Xeon).", "r²SCAN+rVV10 single point of a slab in our DFT code, 3 runs (48 to 114 atoms): 16 to 91 s each on 16 vCPUs (AMD EPYC)."]}